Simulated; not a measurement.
{"title": "P dissolved in NiAl, between its sites and at its vacancies", "series": ["Light impurities in NiAl, at Al vacancies", "Light impurities in NiAl, at Ni vacancies", "Light impurities in NiAl, between the sites", "P in intermetallic compounds, at vacancies", "P in intermetallic compounds, between the sites"], "method": "Plane-wave PAW DFT in VASP 6.6.1, in a neutral periodic cell of the ideal crystal, of fixed size, with no spin–orbit coupling. The supercells have no spin, though PBEsol tested the guest's main structures for a moment. The learned potentials PET-OMat-S 1.0 and PET-MAD-S 1.6 proposed structures and shaped the optimiser's steps, and give none of the values. r²SCAN relaxed them with quicker settings: a coarse 2×2×2 k-mesh, a smearing of 0.2 eV, a cutoff of 400 eV, and softer PAW datasets, some with fewer semicore shells. Those also gave the guest's force constants, by central differences with the host held still. Its final energies are single points at 500 eV, with the recommended or harder datasets, on a 5×5×5 mesh in the coarse mesh's density (Harris's energy), extrapolated from a smearing of 0.1 eV to none. For those each structure was given any symmetry that it had within 0.1 Å, and stretched to those datasets' lattice, which was relaxed at 800 eV. r²SCAN+rVV10, PBEsol and RPBE gave single points at those structures on the coarse mesh, stretched to each one's own lattice (for r²SCAN+rVV10 only to first order, by the pressure), and take r²SCAN's correction for the mesh and its force constants. Each relaxed its own gases and elements.", "search": "Each potential relaxed the guest from starts all over the crystal and within 2.8 Å of each vacancy, and shook the lowest forms. Forms with a neighbour of another element in the vacancy, and the guest at that neighbour's site, were also sought. r²SCAN screened the unlike low ones by single points, and relaxed the likeliest. A lower form can be missed, and the guest meets no other defect or guest. Twenty random cases were searched again, harder and from another seed but with the same potentials. They gave no lower interstitial, and one trap that was 0.04 eV lower. ", "definitions": "A solution energy is that of putting one guest atom in the crystal, in the lowest form found, and is positive where that costs energy. It's static unless it has the zero-point energies, of the guest and the gas alone. At a vacancy the guest may take the empty site or lie beside it, and the removed atom joins its own pure element (face-centred cubic Al; face-centred cubic Ni), so those energies are lower in a crystal that is poor in that element, and the sites are not for one equilibrium. A binding energy is that gained when an interstitial guest meets a vacancy that is already there. A solubility is the guests per host atom in equilibrium with 1 bar of each named gas, for an ideal gas and guests that don't meet. Above about −2 it only says how far the guest's activity must fall for the solution to be dilute, and any compound that the guest forms with the host would cap it. Values at a temperature count the guest's own harmonic vibrations and its equivalent places, but not the host's vibrations, expansion, melting or changes of phase, which can be worth a decade or two. A relaxation volume is the defect's swelling of the crystal at a fixed shape: the rise in the cell's pressure times its volume, over the bulk modulus for an even scaling of the perfect crystal. A free crystal's can differ much where the crystal is anisotropic or its atoms shift under pressure, and a small one even in sign. The strain energy is roughly what the even swelling would release, and hasn't been taken off.", "known_errors": "We found no sound measurement for this sort of guest and host, so these values are unchecked. In tests, a still finer mesh moved solution and binding energies by up to 0.07 eV (6%) in eight cases, harder datasets at 600 eV by up to 0.04 eV (1%) in six, and a self-consistent density moved five solution energies by up to 0.03 eV (1%). Seventeen metals' vacancies were within 3% of a second program's. The fine mesh's own correction can be 0.6 eV (20 to 60%), so the other methods, which borrow it, aren't wholly independent. The cell's size wasn't tested. Relaxation volumes come from the coarse mesh, and were up to 12% off for five interstitials, and probably about 20% for copper's vacancy, though one doubtful test gave 50%.", "host": {"name": "NiAl", "structure": "CsCl type", "space_group": "Pm-3m (221)", "r²SCAN lattice constants, Å": [2.862, 2.862, 2.862], "r²SCAN bulk modulus, under a uniform stretch with no relaxation, GPa": 180, "supercell": "108 sites, about 12 Å or more from their images", "formation energy, eV per atom": {"r²SCAN": -0.69, "r²SCAN+rVV10": -0.69, "PBEsol": -0.68, "RPBE": -0.64}, "r²SCAN mean Bader charges, e": {"Ni": -1.88, "Al": 1.88}}, "forms": {"as an interstitial": {"solution energy, eV": {"from P₂ gas": {"static": {"r²SCAN": 3.34, "r²SCAN+rVV10": 3.21, "PBEsol": 2.7, "RPBE": 3.04}, "with zero-point energies": {"r²SCAN": 3.39, "r²SCAN+rVV10": 3.25, "PBEsol": 2.75, "RPBE": 3.09}}, "from PH₃, leaving H₂": {"static": {"r²SCAN": 4.31, "r²SCAN+rVV10": 4.18, "PBEsol": 3.77, "RPBE": 3.85}, "with zero-point energies": {"r²SCAN": 4.14, "r²SCAN+rVV10": 4.02, "PBEsol": 3.61, "RPBE": 3.69}}}, "agreement": "r²SCAN, r²SCAN+rVV10, PBEsol and RPBE put the static solution energy from P₂ gas from 2.70 to 3.34 eV, a spread of 19% of r²SCAN's value.", "log₁₀ of the solubility in this form": {"under P₂": {"100 °C": {"r²SCAN": -49.4, "r²SCAN+rVV10": -47.7, "PBEsol": -41.0, "RPBE": -45.5}, "400 °C": {"r²SCAN": -29.1, "r²SCAN+rVV10": -28.1, "PBEsol": -24.4, "RPBE": -26.9}, "800 °C": {"r²SCAN": -19.6, "r²SCAN+rVV10": -19.0, "PBEsol": -16.7, "RPBE": -18.3}}, "under PH₃ and H₂": {"100 °C": {"r²SCAN": -55.7, "r²SCAN+rVV10": -54.0, "PBEsol": -48.6, "RPBE": -49.7}, "400 °C": {"r²SCAN": -30.2, "r²SCAN+rVV10": -29.2, "PBEsol": -26.3, "RPBE": -26.8}, "800 °C": {"r²SCAN": -18.2, "r²SCAN+rVV10": -17.6, "PBEsol": -15.7, "RPBE": -16.1}}}, "r²SCAN's lowest form": {"form": "The guest lies 1.54 Å from the nearest site, which is one of Al.", "guest's nearest atoms' distances, Å": {"Ni": [2.07, 2.07, 2.33, 2.33], "Al": [2.15, 2.15, 2.65, 2.65]}, "guest's Bader charge, e": -1.55, "guest's Bader volume, Å³": 16.5, "quanta of the guest's vibrations, meV": [43, 51, 57], "relaxation volume, Å³": 23.2, "strain energy of the fixed cell, eV": 0.24, "atoms around the guest (x y z from it, Å)": "Ni 1.02 -1.81 0.00; Ni 1.02 1.81 0.00; Al -0.78 0.00 2.01; Al -0.78 0.00 -2.01; Ni -1.91 1.34 0.00; Ni -1.91 -1.34 0.00; Al 2.23 0.00 -1.43; Al 2.23 0.00 1.43; Al -0.58 -2.88 -1.49; Al -0.58 -2.88 1.49; Al -0.58 2.88 -1.49; Al -0.58 2.88 1.49; Ni 0.89 1.45 2.97; Ni 0.89 -1.45 2.97; Ni 0.89 1.45 -2.97; Ni 0.89 -1.45 -2.97"}, "other low forms": [{"static energy over that form, eV": {"r²SCAN": 0.0, "r²SCAN+rVV10": 0.0, "PBEsol": -0.02, "RPBE": -0.01}, "in r²SCAN": {"form": "The guest lies 1.41 Å from the nearest site, which is one of Ni.", "guest's nearest atoms' distances, Å": {"Ni": [2.03, 2.2, 2.2, 2.5], "Al": [2.16, 2.16]}, "guest's Bader charge, e": -1.51, "guest's Bader volume, Å³": 16.6, "quanta of the guest's vibrations, meV": [36, 53, 57], "relaxation volume, Å³": 23.0, "strain energy of the fixed cell, eV": 0.23, "atoms around the guest (x y z from it, Å)": "Ni -1.44 0.00 -1.44; Al 0.59 1.99 0.59; Al 0.59 -1.99 0.59; Ni -0.95 0.00 1.99; Ni 1.99 0.00 -0.95; Ni 1.77 0.00 1.77; Al -2.39 -1.43 0.40; Al 0.40 1.43 -2.39; Al 0.40 -1.43 -2.39; Al -2.39 1.43 0.40; Ni -1.02 -2.98 -1.02; Ni -1.02 2.98 -1.02"}}]}, "at the Al vacancy": {"lone vacancy's formation energy, eV": {"r²SCAN": 2.31, "r²SCAN+rVV10": 2.35, "PBEsol": 2.21, "RPBE": 2.06}, "solution energy, with the making of the vacancy, eV": {"from P₂ gas": {"static": {"r²SCAN": 0.22, "r²SCAN+rVV10": 0.0, "PBEsol": -0.34, "RPBE": 0.44}, "with zero-point energies": {"r²SCAN": 0.24, "r²SCAN+rVV10": 0.02, "PBEsol": -0.32, "RPBE": 0.46}}, "from PH₃, leaving H₂": {"static": {"r²SCAN": 1.2, "r²SCAN+rVV10": 0.98, "PBEsol": 0.73, "RPBE": 1.25}, "with zero-point energies": {"r²SCAN": 1.0, "r²SCAN+rVV10": 0.78, "PBEsol": 0.54, "RPBE": 1.06}}}, "binding energy, eV": {"static": {"r²SCAN": 5.42, "r²SCAN+rVV10": 5.55, "PBEsol": 5.25, "RPBE": 4.66}, "with zero-point energies": {"r²SCAN": 5.45, "r²SCAN+rVV10": 5.58, "PBEsol": 5.28, "RPBE": 4.69}}, "agreement": "r²SCAN, r²SCAN+rVV10, PBEsol and RPBE put the static binding energy from 4.66 to 5.55 eV, a spread of 16% of r²SCAN's value.", "log₁₀ of the vacancies per host atom that would trap half of the guests": {"100 °C": {"r²SCAN": -72.0, "r²SCAN+rVV10": -73.8, "PBEsol": -69.8, "RPBE": -61.7}, "400 °C": {"r²SCAN": -39.3, "r²SCAN+rVV10": -40.3, "PBEsol": -38.1, "RPBE": -33.6}, "800 °C": {"r²SCAN": -24.2, "r²SCAN+rVV10": -24.8, "PBEsol": -23.4, "RPBE": -20.6}}, "the lone vacancy, in r²SCAN": "Its lowest form found isn't the plain one. Site with no atom of its own within 0.7 Å: Ni (2.5 Å from the emptied site). An atom of Ni (0.1 Å from the emptied site) stands on a site of Al.", "in r²SCAN": {"form": "The guest is on a site of Al, 0.0 Å from its centre.", "guest's nearest atoms' distances, Å": {"Ni": [2.35, 2.35, 2.35, 2.35, 2.35, 2.35, 2.35, 2.35], "Al": [2.93, 2.93, 2.93, 2.93, 2.93, 2.93]}, "guest's Bader charge, e": -0.53, "guest's Bader volume, Å³": 13.5, "quanta of the guest's vibrations, meV": [30, 30, 30], "relaxation volume, Å³": -1.7, "strain energy of the fixed cell, eV": 0.0, "atoms around the guest (x y z from it, Å)": "Ni 1.36 -1.36 -1.36; Ni -1.36 1.36 -1.36; Ni 1.36 1.36 1.36; Ni -1.36 -1.36 -1.36; Ni 1.36 -1.36 1.36; Ni -1.36 1.36 1.36; Ni -1.36 -1.36 1.36; Ni 1.36 1.36 -1.36; Al -2.93 0.00 0.00; Al 0.00 0.00 2.93; Al 0.00 -2.93 0.00; Al 0.00 0.00 -2.93; Al 2.93 0.00 0.00; Al 0.00 2.93 0.00"}}, "at the Ni vacancy": {"lone vacancy's formation energy, eV": {"r²SCAN": 1.12, "r²SCAN+rVV10": 1.15, "PBEsol": 1.15, "RPBE": 1.06}, "solution energy, with the making of the vacancy, eV": {"from P₂ gas": {"static": {"r²SCAN": 1.29, "r²SCAN+rVV10": 1.09, "PBEsol": 0.82, "RPBE": 1.38}, "with zero-point energies": {"r²SCAN": 1.31, "r²SCAN+rVV10": 1.11, "PBEsol": 0.84, "RPBE": 1.4}}, "from PH₃, leaving H₂": {"static": {"r²SCAN": 2.27, "r²SCAN+rVV10": 2.07, "PBEsol": 1.89, "RPBE": 2.19}, "with zero-point energies": {"r²SCAN": 2.07, "r²SCAN+rVV10": 1.87, "PBEsol": 1.7, "RPBE": 2.0}}}, "binding energy, eV": {"static": {"r²SCAN": 3.16, "r²SCAN+rVV10": 3.27, "PBEsol": 3.03, "RPBE": 2.72}, "with zero-point energies": {"r²SCAN": 3.19, "r²SCAN+rVV10": 3.3, "PBEsol": 3.06, "RPBE": 2.76}}, "agreement": "r²SCAN, r²SCAN+rVV10, PBEsol and RPBE put the static binding energy from 2.72 to 3.27 eV, a spread of 17% of r²SCAN's value.", "log₁₀ of the vacancies per host atom that would trap half of the guests": {"100 °C": {"r²SCAN": -42.4, "r²SCAN+rVV10": -43.9, "PBEsol": -40.8, "RPBE": -36.6}, "400 °C": {"r²SCAN": -23.3, "r²SCAN+rVV10": -24.2, "PBEsol": -22.4, "RPBE": -20.1}, "800 °C": {"r²SCAN": -14.5, "r²SCAN+rVV10": -15.0, "PBEsol": -13.9, "RPBE": -12.5}}, "in r²SCAN": {"form": "The guest is on a site of Ni, 0.0 Å from its centre.", "guest's nearest atoms' distances, Å": {"Al": [2.55, 2.55, 2.55, 2.55, 2.55, 2.55, 2.55, 2.55], "Ni": [2.89, 2.89, 2.89, 2.89, 2.89, 2.89]}, "guest's Bader charge, e": -2.0, "guest's Bader volume, Å³": 20.8, "quanta of the guest's vibrations, meV": [28, 28, 28], "relaxation volume, Å³": 4.9, "strain energy of the fixed cell, eV": 0.01, "atoms around the guest (x y z from it, Å)": "Al -1.47 1.47 1.47; Al 1.47 -1.47 1.47; Al -1.47 -1.47 -1.47; Al -1.47 -1.47 1.47; Al 1.47 1.47 -1.47; Al 1.47 1.47 1.47; Al -1.47 1.47 -1.47; Al 1.47 -1.47 -1.47; Ni 0.00 0.00 2.89; Ni -2.89 0.00 0.00; Ni 0.00 -2.89 0.00; Ni 2.89 0.00 0.00; Ni 0.00 0.00 -2.89; Ni 0.00 2.89 0.00"}}}, "run_times": ["a perfect crystal, relaxed in r²SCAN in VASP, 4 runs (1 to 2 atoms): 49 to 99 s each on 32 vCPUs (AMD EPYC).", "a perfect crystal, relaxed in PBEsol in VASP, 3 runs (1 to 2 atoms): 27 to 43 s each on 32 vCPUs (AMD EPYC, Intel Xeon).", "a perfect crystal, relaxed in RPBE in VASP, 3 runs (1 to 2 atoms): 27 to 74 s each on 32 vCPUs (AMD EPYC, Intel Xeon).", "a perfect crystal, relaxed in r²SCAN+rVV10 in VASP, 3 runs (1 to 2 atoms): 52 to 110 s each on 32 vCPUs (AMD EPYC, Intel Xeon).", "a reference gas, relaxed in r²SCAN in VASP, with its vibrations, 3 runs (2 to 4 atoms): 186 to 377 s each on 16 vCPUs (AMD EPYC).", "a reference gas, relaxed in PBEsol in VASP, with its vibrations, 3 runs (2 to 4 atoms): 65 to 195 s each on 16 vCPUs (AMD EPYC, Intel Xeon).", "a reference gas, relaxed in RPBE in VASP, with its vibrations, 3 runs (2 to 4 atoms): 90 to 153 s each on 16 vCPUs (AMD EPYC).", "a reference gas, relaxed in r²SCAN+rVV10 in VASP, with its vibrations, 3 runs (2 to 4 atoms): 446 to 859 s each on 16 vCPUs (AMD EPYC).", "single points in r²SCAN and r²SCAN+rVV10 in VASP, with Bader charges by critic2, and r²SCAN's levels on the fine mesh, 9 runs (107 to 109 atoms): 1,374 to 3,686 s each on 32 vCPUs (AMD EPYC, Intel Xeon).", "a PBEsol single point in VASP, on the coarse mesh, 9 runs (107 to 109 atoms): 462 to 874 s each on 16 vCPUs (AMD EPYC, Intel Xeon).", "a RPBE single point in VASP, on the coarse mesh, 9 runs (107 to 109 atoms): 502 to 937 s each on 16 vCPUs (AMD EPYC, Intel Xeon).", "a search for forms and paths with the learned potential PET-OMat-S 1.0, which only proposes structures (109 atoms): 652 s on 8 vCPUs (AMD EPYC).", "a search for forms and paths with the learned potential PET-MAD-S 1.6, which only proposes structures (109 atoms): 2,093 s on 8 vCPUs (AMD EPYC).", "the choice of the next runs, with any further paths from the learned potential PET-OMat-S 1.0, 4 runs: 1 to 2 s each on 4 vCPUs (AMD EPYC, Intel Xeon).", "a r²SCAN single point in VASP, to screen a proposed structure, 12 runs (107 to 109 atoms): 491 to 941 s each on 16 vCPUs (AMD EPYC, Intel Xeon).", "a r²SCAN relaxation in VASP, with the guest's force constants, 4 runs (108 to 109 atoms): 1,191 to 1,824 s each on 32 vCPUs (AMD EPYC).", "a r²SCAN search for a saddle in VASP, with the guest's force constants and a descent to its ends, 2 runs (109 atoms): 2,961 to 3,582 s each on 32 vCPUs (AMD EPYC, Intel Xeon).", "PBEsol single points in VASP, with and without spin, 4 runs (108 to 109 atoms): 1,417 to 1,801 s each on 16 vCPUs (AMD EPYC).", "a search for single sites' forms with the learned potential PET-MAD-S 1.6, which only proposes structures, 2 runs (107 atoms): 246 to 371 s each on 4 vCPUs (AMD EPYC).", "a search for single sites' forms with the learned potential PET-OMat-S 1.0, which only proposes structures, 2 runs (107 atoms): 236 to 317 s each on 4 vCPUs (AMD EPYC).", "a r²SCAN relaxation in VASP, 2 runs (107 atoms): 1,258 to 2,223 s each on 32 vCPUs (AMD EPYC).", "a search for the guest's forms at a vacancy with the learned potential PET-OMat-S 1.0, which only proposes structures, 4 runs (108 atoms): 58 to 206 s each on 8 vCPUs (AMD EPYC, Intel Xeon).", "a search for the guest's forms at a vacancy with the learned potential PET-MAD-S 1.6, which only proposes structures, 2 runs (108 atoms): 245 to 358 s each on 8 vCPUs (AMD EPYC)."]}